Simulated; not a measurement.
{"series": "Ag clusters on bare θ-TaN(0001), ending in Ta", "what_changes": "the number of atoms", "about": "These values are gathered from the members' own records, and the series may have further members that aren't given here. A pair of members is compared in the methods that have both. The methods disagree on it if two put it in opposite orders, each by more than any stated margin, and it's otherwise too close to tell if one is within that margin. Signs are counted likewise. A percentage is null where the mean size is within the margin. Agreement between methods doesn't show that they're right.", "quantities": [{"quantity": "binding of the last atom, against a lone adatom, in eV", "methods_and_checks": ["Slab DFT in our DFT code, on the lowest flat and heaped clusters that a search with learned potentials and DFT found. Each semilocal method relaxed those, and any hybrid's or VASP's values are single points. A positive binding is a gain. One that breaks or much stretches a bond of the slab counts as reacted, and is used only where no other was found, or where most clusters react. A cluster is heaped if an atom sits on top of others, or stands over 1.2 Å above one and clearly further from the slab, so an upright one counts. Any other is called flat, and can be tilted, puckered or even three-dimensional. Either may be a saddle. This method missed our own marks against measurements. In r²SCAN+rVV10, dimers' binding on metals had a median error of 47% (0.09 eV; always guessing the measured median gives 34%), too strong in 6 of 14, with the right sign in 10 of 11 changes over 0.1 eV. Lone atoms' binding, nearly all on metals, had a median error of 26% (0.53 eV; always guessing the measured median gives 15%), too strong in 21 of 26, with the right sign in 48 of 62 changes over 0.1 eV. Whether the flat cluster of six is the lower gave the observed wetting in 50 of 59 pairs, and wrongly said 'wets' in 9 and 'does not wet' in 0, while guessing that metals alone are wetted gets 50. No nitride, silica or passivated face was among these. The search can miss a form's lowest cluster, and the slab, its mesh or a sheet's cell can be too small. A search of twice the effort from another seed, on 25 random pairs whose surface mostly stays intact, ended over 0.1 eV lower for 8 of 129 structures and as much higher for 1 (by at most 1.2 eV, or 11% of that one's binding against free atoms). It found 6 forms that the first hadn't, and missed 3. With a denser mesh (and a metal one layer thicker) or a wider sheet, the binding per atom of 12 clusters of four against free atoms moved by at most 0.09 eV (2%). Heaped less flat moved by at most 0.11 eV (10% of its mean size), but for one case whose new search missed the lowest heap, by 2.0 eV."], "members": [{"member": "2 atoms", "note": "Its own record lists doubts.", "PBEsol": 0.04, "RPBE": -0.06}, {"member": "3 atoms", "note": "Its own record lists doubts.", "PBEsol": 0.14, "RPBE": -0.06}, {"member": "4 atoms", "note": "Its own record lists doubts.", "PBEsol": 0.13, "RPBE": -0.08}, {"member": "5 atoms", "note": "Its own record lists doubts.", "PBEsol": 0.13, "RPBE": -0.09}, {"member": "6 atoms", "note": "Its own record lists doubts.", "PBEsol": 0.11, "RPBE": -0.13}]}, {"quantity": "energy per atom over the bulk metal, in eV", "methods_and_checks": ["Slab DFT in our DFT code, on the lowest flat and heaped clusters that a search with learned potentials and DFT found. Each semilocal method relaxed those, and any hybrid's or VASP's values are single points. A positive binding is a gain. One that breaks or much stretches a bond of the slab counts as reacted, and is used only where no other was found, or where most clusters react. A cluster is heaped if an atom sits on top of others, or stands over 1.2 Å above one and clearly further from the slab, so an upright one counts. Any other is called flat, and can be tilted, puckered or even three-dimensional. Either may be a saddle. This method missed our own marks against measurements. In r²SCAN+rVV10, dimers' binding on metals had a median error of 47% (0.09 eV; always guessing the measured median gives 34%), too strong in 6 of 14, with the right sign in 10 of 11 changes over 0.1 eV. Lone atoms' binding, nearly all on metals, had a median error of 26% (0.53 eV; always guessing the measured median gives 15%), too strong in 21 of 26, with the right sign in 48 of 62 changes over 0.1 eV. Whether the flat cluster of six is the lower gave the observed wetting in 50 of 59 pairs, and wrongly said 'wets' in 9 and 'does not wet' in 0, while guessing that metals alone are wetted gets 50. No nitride, silica or passivated face was among these. The search can miss a form's lowest cluster, and the slab, its mesh or a sheet's cell can be too small. A search of twice the effort from another seed, on 25 random pairs whose surface mostly stays intact, ended over 0.1 eV lower for 8 of 129 structures and as much higher for 1 (by at most 1.2 eV, or 11% of that one's binding against free atoms). It found 6 forms that the first hadn't, and missed 3. With a denser mesh (and a metal one layer thicker) or a wider sheet, the binding per atom of 12 clusters of four against free atoms moved by at most 0.09 eV (2%). Heaped less flat moved by at most 0.11 eV (10% of its mean size), but for one case whose new search missed the lowest heap, by 2.0 eV."], "members": [{"member": "2 atoms", "note": "Its own record lists doubts.", "PBEsol": -0.33, "r²SCAN+rVV10": -0.3, "RPBE": -0.54}, {"member": "3 atoms", "note": "Its own record lists doubts.", "PBEsol": -0.37, "r²SCAN+rVV10": -0.32, "RPBE": -0.53}, {"member": "4 atoms", "note": "Its own record lists doubts.", "PBEsol": -0.39, "r²SCAN+rVV10": -0.34, "RPBE": -0.52}, {"member": "5 atoms", "note": "Its own record lists doubts.", "PBEsol": -0.4, "r²SCAN+rVV10": -0.36, "RPBE": -0.52}, {"member": "6 atoms", "note": "Its own record lists doubts.", "PBEsol": -0.4, "r²SCAN+rVV10": -0.36, "RPBE": -0.5}], "agreement": {"margin": 0.04, "all methods": {"on_each_member's_sign": {"agree": 5, "disagree": 0}, "on_each_pair's_order": {"agree": 0, "disagree": 0, "too_close_to_tell": 10}}, "r²SCAN+rVV10 against PBEsol": {"on_each_member's_sign": {"agree": 5, "disagree": 0}, "on_each_pair's_order": {"agree": 2, "disagree": 0, "too_close_to_tell": 8}, "mean_difference": 0.042, "mean_absolute_difference_as_percent_of_the_mean_size": 11.1, "mean_absolute_difference_in_changes_between_members_as_percent_of_their_mean_size": null}, "RPBE against PBEsol": {"on_each_member's_sign": {"agree": 5, "disagree": 0}, "on_each_pair's_order": {"agree": 0, "disagree": 0, "too_close_to_tell": 10}, "mean_difference": -0.144, "mean_absolute_difference_as_percent_of_the_mean_size": 38.1, "mean_absolute_difference_in_changes_between_members_as_percent_of_their_mean_size": null}}}, {"quantity": "heaped less flat, for the whole cluster (positive if flat is lower), in eV", "methods_and_checks": ["Slab DFT in our DFT code, on the lowest flat and heaped clusters that a search with learned potentials and DFT found. Each semilocal method relaxed those, and any hybrid's or VASP's values are single points. A positive binding is a gain. One that breaks or much stretches a bond of the slab counts as reacted, and is used only where no other was found, or where most clusters react. A cluster is heaped if an atom sits on top of others, or stands over 1.2 Å above one and clearly further from the slab, so an upright one counts. Any other is called flat, and can be tilted, puckered or even three-dimensional. Either may be a saddle. This method missed our own marks against measurements. In r²SCAN+rVV10, dimers' binding on metals had a median error of 47% (0.09 eV; always guessing the measured median gives 34%), too strong in 6 of 14, with the right sign in 10 of 11 changes over 0.1 eV. Lone atoms' binding, nearly all on metals, had a median error of 26% (0.53 eV; always guessing the measured median gives 15%), too strong in 21 of 26, with the right sign in 48 of 62 changes over 0.1 eV. Whether the flat cluster of six is the lower gave the observed wetting in 50 of 59 pairs, and wrongly said 'wets' in 9 and 'does not wet' in 0, while guessing that metals alone are wetted gets 50. No nitride, silica or passivated face was among these. The search can miss a form's lowest cluster, and the slab, its mesh or a sheet's cell can be too small. A search of twice the effort from another seed, on 25 random pairs whose surface mostly stays intact, ended over 0.1 eV lower for 8 of 129 structures and as much higher for 1 (by at most 1.2 eV, or 11% of that one's binding against free atoms). It found 6 forms that the first hadn't, and missed 3. With a denser mesh (and a metal one layer thicker) or a wider sheet, the binding per atom of 12 clusters of four against free atoms moved by at most 0.09 eV (2%). Heaped less flat moved by at most 0.11 eV (10% of its mean size), but for one case whose new search missed the lowest heap, by 2.0 eV."], "members": [{"member": "3 atoms", "note": "Its own record lists doubts.", "PBEsol": 1.64, "RPBE": 1.25}, {"member": "4 atoms", "note": "Its own record lists doubts.", "PBEsol": 1.17, "r²SCAN+rVV10": 1.21, "RPBE": 0.84}, {"member": "5 atoms", "note": "Its own record lists doubts.", "PBEsol": 1.12, "r²SCAN+rVV10": 1.19, "RPBE": 0.79}, {"member": "6 atoms", "note": "Its own record lists doubts.", "PBEsol": 1.02, "r²SCAN+rVV10": 1.09, "RPBE": 0.69}], "agreement": {"all methods": {"on_each_member's_sign": {"agree": 4, "disagree": 0}, "on_each_pair's_order": {"agree": 5, "disagree": 0, "too_close_to_tell": 1}}, "RPBE against PBEsol": {"on_each_member's_sign": {"agree": 4, "disagree": 0}, "on_each_pair's_order": {"agree": 5, "disagree": 0, "too_close_to_tell": 1}, "mean_difference": -0.345, "mean_absolute_difference_as_percent_of_the_mean_size": 27.9, "mean_absolute_difference_in_changes_between_members_as_percent_of_their_mean_size": 9.4}, "r²SCAN+rVV10 against PBEsol": {"on_each_member's_sign": {"agree": 3, "disagree": 0}, "on_each_pair's_order": {"agree": 2, "disagree": 0, "too_close_to_tell": 1}, "mean_difference": 0.06, "mean_absolute_difference_as_percent_of_the_mean_size": 5.4, "mean_absolute_difference_in_changes_between_members_as_percent_of_their_mean_size": 20.0}}}]}